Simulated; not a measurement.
{"material": "Pnma Ba₅P₄(010) on P6₃/mmc LaSeF(10-10)", "family": "junctions of semiconductors and insulators", "design": {"substrate": "LaSeF", "film": "Ba5P4", "fit": 1}, "method": "Our DFT code. r²SCAN+rVV10 with PAW at 480 eV and a dipole correction, on two stoichiometric slabs that meet at one interface, in vacuum. A metal's slab is about 12 Å thick, and another's about 18 to 22 Å, or less in the densest crystals. The learned potential PET-MAD, with D3, thins the strained film, relaxes each slab's far face, and searches the placings of a few stored endings. It moves a magnetic metal, and some other magnets, only as a whole, and those thin as a usual metal does. For up to three pairs of endings, DFT then relaxes up to 6 Å on each side of the interface, with the rest of the film rigid, and the same atoms of each slab alone. The values are those of the pair with the highest work of separation less the cost of its two cuts, which is the potential's less what the bare slabs gain in DFT. Band edges are the unstrained bulk crystals' in HSE06, plus spin–orbit shifts from r²SCAN in VASP where an element is as heavy as Cu (in a magnet, only with Se, Br, Te or I). They are lined up by the atoms' potentials in each slab's middle, and followed to the interface along any field there. Where a metal's carriers enter r²SCAN's own bands, they are read just behind the relaxed atoms. The crystals were relaxed once beforehand in VASP's r²SCAN+rVV10, and PET-MAD ranked their faces.", "check_against_measurements": {"summary": "The valence offsets were compared with published measurements on 103 pairs, whatever face was measured, and the conduction offsets on 40, many of them derived from measured gaps. They were 0.91 and 0.93 eV off (root mean square). Half of the valence offsets were within 0.38 eV, but 19 missed by over 1 eV, and the worst by 3.9 eV. Sorted afterwards, those with a face that is said to be made neutral by a partly filled plane, or with a warning of a field, did no better than predicting no change, and those with a gap of over 6 eV were about 1.2 eV off. The work and the dipole are unchecked. About a fifth of the library was added after this comparison: most of its magnets, ordered alloys and semimetals, every crystal of over 24 atoms, and those with Pr, Nd or a noble gas.", "properties": {"valence offset": {"bar": "missed, with a mean error in a change of 0.92 eV, against a bar of 0.35 and 1.76 for predicting no change", "least_change_taken_as_resolved": "0.95 eV"}, "conduction offset": {"bar": "missed, with a mean error in a change of 0.70 eV, against a bar of 0.35 and 1.42 for predicting no change", "least_change_taken_as_resolved": "0.95 eV"}}}, "no_result": "The band edges of bulk Ba₅P₄ couldn't be calculated, so no DFT was run on the interface. The electrons did not reach self-consistency.", "run_times": ["r²SCAN+rVV10 potentials and edges of a bulk crystal in our DFT code, 2 runs (6 to 36 atoms): 6 to 35 s each on 16 vCPUs (AMD EPYC, Intel Xeon).", "HSE06 band edges of a bulk crystal in our DFT code (6 atoms): 10 s on 16 vCPUs (AMD EPYC).", "HSE06 band edges of a bulk crystal in our DFT code (36 atoms): 22 s on 60 vCPUs (AMD EPYC).", "structure search with the learned potential PET-MAD and D3 (114 atoms): 274 s on 16 vCPUs (AMD EPYC)."]}